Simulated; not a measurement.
{"material": "R-3m HgIn(11-20) on P-3m1 CaI₂(0001)", "family": "metals on semiconductors and insulators", "design": {"substrate": "CaI2", "film": "HgIn", "fit": 1}, "method": "One abrupt interface between two stoichiometric slabs in vacuum, at 0 K, with the film strained to the substrate. Indices are on the axes of each space group's standard setting. Each crystal was relaxed beforehand in r²SCAN+rVV10 in VASP. The learned potential PET-MAD ranked its faces and endings, and with D3 chose the arrangement, and but for magnetic metals and some other magnets set the film's thinning and inner displacements and each slab's far face, which DFT holds as they are. r²SCAN+rVV10 in our DFT code (PAW, 480 eV, dipole correction) relaxed up to 6 Å on each side of the interface, and the same atoms of each slab alone, for up to three pairs of endings. The values are those of the pair with the highest work of separation less the cost of its two cuts, which is the potential's less what the bare slabs gain in DFT. Band edges are those of the unstrained bulk crystals in HSE06, plus any spin–orbit shift from r²SCAN in VASP, lined up by the atoms' potentials in each slab's middle, and followed to the interface along any field there.", "check_against_measurements": {"summary": "The barriers were compared with published measurements on 249 pairs, whatever face was measured and with a pair's two barriers related by its measured gap, and were 0.45 eV off for electrons and 0.53 for holes (root mean square), with the largest misses on wide gaps. Their differences between two substrates under one metal beat predicting none, though for electrons only narrowly without the gaps of over 5 eV, but those between two metals on one substrate didn't: they were 0.44 eV off against 0.38, though 70% of those measured at 0.2 eV or more had the right sign. The works were compared with those of 62 pairs, mostly from liquid drops on ceramics or glass and then raised by 28% (the median by which the solid metals' calculated surface energies exceed their liquids' measured surface tensions), and were 0.76 J/m² too high on average, most of all on nitrides, SiC and diamond, and their differences were worse than predicting none (1.04 against 0.54 J/m²). The dipole is unchecked. Where two metals' barriers were calculated to differ by 0.65 eV or more, the measured difference was typically a third of that, so a ranking of metals is the calculation's, and may not hold in real contacts. The 25 electron barriers that were calculated at 0.6 eV or less, with 1.5 eV or more for holes, were 0.5 eV too low on average. About a fifth of the library was added after this comparison: most of its magnets, ordered alloys and semimetals, every crystal of over 24 atoms, and those with Pr, Nd or a noble gas. Eleven electron barriers with those metals, seven of them Cr's, were then 0.77 eV off, or 0.43 without Cr on BN, which was 2.2 eV too low. Three more were stopped unfinished.", "properties": {"electron barrier": {"bar": "missed, with an error in a change of substrate of 0.63 eV, against a bar of 0.40 and 1.31 for predicting no change", "least_change_taken_as_resolved": "0.65 eV"}, "hole barrier": {"bar": "missed, with an error in a change of substrate of 0.80 eV, against a bar of 0.40 and 1.71 for predicting no change", "least_change_taken_as_resolved": "0.8 eV"}}, "failed": {"a barrier's change between two metals on one substrate": "an error of 0.44 eV, against a bar of 0.40 and 0.38 for predicting no change", "work of separation": "an error in a change of 1.04 J/m², against a bar of 0.45 and 0.54 for predicting no change"}}, "known_limit": "Against measurements of liquid metals on crystals with a gap, this method's works of separation did worse than predicting no change. They are those of ideal, clean faces, and can be many times the measured ones, above all on diamond, SiC and nitrides.", "warnings": ["Nothing tests how far the two crystals would react in time, or whether this interface could be grown. Other faces, endings or oxygen contents can give very different values."], "caution": "Some of these results are doubtful; see the notes after them.", "substrate": {"formula": "CaI2", "space_group": "P-3m1", "lattice_lengths_A": [4.473, 4.473, 6.988], "face": "(0001)", "cells_in_the_ending": 1, "outer_planes_before_relaxing": "I, Ca at 1.8 Å", "on_the_relaxed_bare_face": "each element's outermost atom lies at a depth of 0.0 Å for I and 1.8 Å for Ca", "hse06_gap_eV": 4.28, "r2scan_rvv10_gap_without_spin_orbit_coupling_eV": 3.91, "spin_orbit_coupling_included": true, "bare_ionisation_energy_eV": 6.77, "bare_electron_affinity_eV": 2.49}, "film": {"formula": "HgIn", "space_group": "R-3m", "lattice_lengths_A": [3.67, 3.67, 12.975], "face": "(11-20)", "cells_in_the_ending": 1, "outer_planes_before_relaxing": "HgIn, HgIn at 1.8 Å", "on_the_relaxed_bare_face": "each element's outermost atom lies at a depth of 0.0 Å for Hg and 0.2 Å for In", "note": "The lattice lengths are the unstrained crystal's, and the bare levels the strained film's.", "bare_work_function_eV": 4.03}, "fit": "5 cells of HgIn(11-20) on 8 of CaI₂(0001), with [1-102] along [11-20], in 138.6 Å² and 142 atoms; the film is strained by +2.6% and −1.8% in the plane and +0.1% along its normal", "values": {"electron_barrier_eV": 1.16, "hole_barrier_eV": 3.12, "work_of_separation_J_per_m2": 0.22, "shortest_distance_across_A": 3.48, "interface_dipole_eV": 0.38}, "standard_errors": {}, "definitions": {"electron_barrier_eV": "The substrate's conduction edge less the Fermi level.", "hole_barrier_eV": "The Fermi level less the substrate's valence edge.", "work_of_separation_J_per_m2": "The energy to part the interface into two relaxed slabs, with the film still strained.", "shortest_distance_across_A": "The shortest distance between an atom of the substrate and one of the film.", "interface_dipole_eV": "How far joining raises the film's levels against the substrate's, from where a common vacuum level puts them."}, "search": ["the learned potential PET-MAD, with D3's dispersion, relaxed 32 placings, and has a work of separation of 0.24 J/m² for this one", "CaI₂ ends, before relaxing and in one cell of its face, in I, Ca at 1.8 Å", "HgIn ends, before relaxing and in one cell of its face, in HgIn, HgIn at 1.8 Å"], "other_endings": [], "bonding": "shortest distance across 3.48 Å (Hg–I, the film's atom first); contacts within 1.17 times their covalent radii and 0.7 Å of both atoms' shortest: none", "structure": {"cell_A": [[8.945, 0.0, 0.0], [0.0, 15.494, 0.0], [0.0, 0.0, 44.8]], "symbols": "I Ca I I Ca I I Ca I I Ca I I Ca I I Ca I I Ca I I Ca I I Ca I I Ca I I Ca I I Ca I I Ca I I Ca I I Ca I I Ca I I Ca I I Ca I I Ca I I Ca I I Ca I I Ca I I Ca I I Ca I Hg In Hg In Hg In Hg In Hg In Hg In Hg In Hg In Hg In Hg In Hg In Hg In Hg In Hg In Hg In Hg In Hg In Hg In Hg In Hg In Hg In Hg In Hg In Hg In Hg In Hg In Hg In Hg In Hg In Hg In Hg In Hg In Hg In Hg In Hg In", "substrate_atoms": 72, "positions_from_the_learned_potential_A": [[2.23, 1.29, 6.56], [8.94, 15.49, 8.33], [8.94, 2.58, 10.11], [2.24, 1.29, 13.57], [0.0, 0.0, 15.35], [0.0, 2.58, 17.13], [2.31, 1.2, 20.48], [0.07, 15.44, 22.24], [0.11, 2.53, 24.05], [6.71, 1.29, 6.56], [4.47, 15.49, 8.33], [4.47, 2.58, 10.11], [6.71, 1.29, 13.57], [4.47, 0.0, 15.35], [4.47, 2.58, 17.13], [6.76, 1.25, 20.54], [4.53, 15.45, 22.28], [4.5, 2.56, 24.07], [4.47, 5.16, 6.56], [2.23, 3.87, 8.33], [2.24, 6.46, 10.11], [4.47, 5.16, 13.57], [2.24, 3.87, 15.35], [2.24, 6.46, 17.13], [4.57, 5.09, 20.47], [2.3, 3.8, 22.16], [2.3, 6.41, 23.91], [2.23, 9.04, 6.56], [8.94, 7.74, 8.33], [8.94, 10.33, 10.11], [2.24, 9.04, 13.57], [8.95, 7.75, 15.35], [0.0, 10.33, 17.13], [2.28, 9.01, 20.45], [0.04, 7.71, 22.17], [0.05, 10.25, 24.05], [8.94, 5.16, 6.56], [6.71, 3.87, 8.33], [6.71, 6.46, 10.11], [8.95, 5.16, 13.57], [6.71, 3.87, 15.35], [6.71, 6.46, 17.13], [0.02, 5.09, 20.48], [6.77, 3.83, 22.3], [6.76, 6.45, 24.05], [6.71, 9.04, 6.56], [4.47, 7.74, 8.33], [4.47, 10.33, 10.11], [6.71, 9.04, 13.57], [4.47, 7.75, 15.35], [4.47, 10.33, 17.13], [6.77, 9.02, 20.45], [4.54, 7.7, 22.15], [4.5, 10.27, 23.97], [4.47, 12.91, 6.56], [2.23, 11.62, 8.33], [2.24, 14.2, 10.11], [4.47, 12.91, 13.57], [2.24, 11.62, 15.35], [2.24, 14.2, 17.13], [4.53, 12.89, 20.51], [2.26, 11.58, 22.21], [2.29, 14.14, 24.06], [8.94, 12.91, 6.56], [6.71, 11.62, 8.33], [6.71, 14.2, 10.11], [0.0, 12.91, 13.57], [6.71, 11.62, 15.35], [6.71, 14.2, 17.13], [0.03, 12.88, 20.49], [6.76, 11.57, 22.23], [6.78, 14.15, 24.05], [3.11, 0.87, 38.24], [0.43, 2.42, 38.11], [2.21, 3.97, 36.35], [4.89, 2.42, 36.32], [3.1, 0.88, 34.53], [0.41, 2.43, 34.52], [2.2, 3.97, 32.78], [4.89, 2.42, 32.78], [2.98, 0.98, 30.95], [0.31, 2.48, 30.97], [2.48, 3.69, 29.08], [5.2, 2.17, 29.29], [7.41, 3.57, 27.13], [1.87, 1.25, 27.59], [6.69, 3.97, 38.24], [4.0, 5.52, 38.11], [5.79, 7.07, 36.35], [8.47, 5.52, 36.32], [6.68, 3.98, 34.53], [3.99, 5.53, 34.52], [5.78, 7.07, 32.78], [8.46, 5.52, 32.78], [6.58, 4.1, 31.01], [3.89, 5.57, 30.98], [6.16, 6.75, 29.13], [8.8, 5.16, 29.27], [2.08, 6.46, 27.35], [4.65, 4.9, 27.39], [4.9, 10.17, 38.24], [2.21, 11.72, 38.11], [4.0, 13.27, 36.35], [6.68, 11.71, 36.32], [4.89, 10.17, 34.53], [2.2, 11.72, 34.52], [3.99, 13.27, 32.78], [6.68, 11.72, 32.78], [4.79, 10.26, 30.98], [2.16, 11.73, 31.03], [4.43, 13.03, 29.04], [7.05, 11.27, 29.34], [0.73, 12.46, 27.09], [3.2, 10.81, 27.62], [1.32, 7.07, 38.24], [7.58, 8.62, 38.11], [0.43, 10.17, 36.35], [3.11, 8.61, 36.32], [1.31, 7.08, 34.53], [7.57, 8.62, 34.52], [0.41, 10.17, 32.78], [3.1, 8.62, 32.78], [1.21, 7.17, 30.98], [7.5, 8.66, 31.01], [0.77, 9.87, 29.14], [3.49, 8.21, 29.29], [5.88, 9.45, 27.23], [8.4, 7.86, 27.42], [8.48, 13.27, 38.24], [5.79, 14.81, 38.11], [7.58, 0.87, 36.35], [1.32, 14.81, 36.32], [8.46, 13.27, 34.53], [5.78, 14.82, 34.52], [7.57, 0.88, 32.78], [1.31, 14.82, 32.78], [8.3, 13.45, 30.97], [5.67, 14.96, 30.97], [8.01, 0.98, 28.74], [1.7, 14.28, 29.39], [4.6, 0.07, 27.16], [7.15, 13.89, 27.81]], "relaxed_positions_A": [[2.23, 1.29, 6.56], [8.94, 15.49, 8.33], [8.94, 2.58, 10.11], [2.24, 1.29, 13.57], [0.0, 0.0, 15.35], [0.0, 2.58, 17.13], [2.29, 1.23, 20.51], [0.06, 15.45, 22.29], [0.08, 2.54, 24.07], [6.71, 1.29, 6.56], [4.47, 15.49, 8.33], [4.47, 2.58, 10.11], [6.71, 1.29, 13.57], [4.47, 0.0, 15.35], [4.47, 2.58, 17.13], [6.75, 1.26, 20.55], [4.51, 15.46, 22.32], [4.5, 2.55, 24.09], [4.47, 5.16, 6.56], [2.23, 3.87, 8.33], [2.24, 6.46, 10.11], [4.47, 5.16, 13.57], [2.24, 3.87, 15.35], [2.24, 6.46, 17.13], [4.54, 5.1, 20.5], [2.29, 3.82, 22.25], [2.29, 6.42, 23.95], [2.23, 9.04, 6.56], [8.94, 7.74, 8.33], [8.94, 10.33, 10.11], [2.24, 9.04, 13.57], [8.95, 7.75, 15.35], [0.0, 10.33, 17.13], [2.26, 9.02, 20.49], [0.03, 7.71, 22.26], [0.03, 10.28, 24.06], [8.94, 5.16, 6.56], [6.71, 3.87, 8.33], [6.71, 6.46, 10.11], [8.95, 5.16, 13.57], [6.71, 3.87, 15.35], [6.71, 6.46, 17.13], [0.02, 5.11, 20.52], [6.76, 3.83, 22.33], [6.74, 6.44, 24.06], [6.71, 9.04, 6.56], [4.47, 7.74, 8.33], [4.47, 10.33, 10.11], [6.71, 9.04, 13.57], [4.47, 7.75, 15.35], [4.47, 10.33, 17.13], [6.76, 9.01, 20.47], [4.53, 7.7, 22.21], [4.51, 10.28, 23.97], [4.47, 12.91, 6.56], [2.23, 11.62, 8.33], [2.24, 14.2, 10.11], [4.47, 12.91, 13.57], [2.24, 11.62, 15.35], [2.24, 14.2, 17.13], [4.5, 12.89, 20.52], [2.25, 11.59, 22.27], [2.28, 14.15, 24.08], [8.94, 12.91, 6.56], [6.71, 11.62, 8.33], [6.71, 14.2, 10.11], [0.0, 12.91, 13.57], [6.71, 11.62, 15.35], [6.71, 14.2, 17.13], [0.04, 12.89, 20.5], [6.76, 11.58, 22.25], [6.77, 14.15, 24.04], [2.96, 1.04, 38.27], [0.28, 2.59, 38.14], [2.07, 4.14, 36.39], [4.75, 2.58, 36.35], [2.95, 1.05, 34.56], [0.27, 2.59, 34.56], [2.06, 4.14, 32.81], [4.74, 2.59, 32.81], [3.0, 0.98, 30.95], [0.32, 2.51, 30.97], [2.55, 3.67, 29.16], [5.22, 2.13, 29.23], [7.43, 3.47, 27.29], [1.71, 1.34, 27.59], [6.54, 4.14, 38.27], [3.86, 5.68, 38.14], [5.65, 7.23, 36.39], [8.33, 5.68, 36.35], [6.53, 4.14, 34.56], [3.85, 5.69, 34.56], [5.63, 7.24, 32.81], [8.32, 5.69, 32.81], [6.57, 4.09, 30.97], [3.89, 5.6, 30.96], [6.18, 6.74, 29.19], [8.88, 5.14, 29.23], [2.13, 6.48, 27.43], [4.7, 4.87, 27.44], [4.75, 10.33, 38.27], [2.07, 11.88, 38.14], [3.86, 13.43, 36.39], [6.54, 11.88, 36.35], [4.74, 10.34, 34.56], [2.06, 11.89, 34.56], [3.85, 13.44, 32.81], [6.53, 11.89, 32.81], [4.84, 10.25, 31.0], [2.17, 11.72, 30.99], [4.42, 13.01, 29.17], [7.12, 11.26, 29.32], [0.68, 12.54, 27.16], [3.18, 10.89, 27.59], [1.17, 7.23, 38.27], [7.44, 8.78, 38.14], [0.28, 10.33, 36.39], [2.96, 8.78, 36.35], [1.16, 7.24, 34.56], [7.42, 8.79, 34.56], [0.27, 10.34, 32.81], [2.95, 8.79, 32.81], [1.24, 7.17, 30.98], [7.53, 8.62, 30.99], [0.82, 9.85, 29.16], [3.57, 8.25, 29.25], [5.89, 9.48, 27.28], [8.4, 7.83, 27.5], [8.33, 13.43, 38.27], [5.65, 14.98, 38.14], [7.44, 1.04, 36.39], [1.17, 14.98, 36.35], [8.32, 13.44, 34.56], [5.63, 14.99, 34.56], [7.42, 1.04, 32.81], [1.16, 14.99, 32.81], [8.34, 13.4, 30.98], [5.71, 14.99, 30.95], [8.0, 0.81, 28.99], [1.69, 14.34, 29.38], [4.43, 0.04, 27.17], [7.01, 13.89, 27.76]], "largest_force_eV_per_A": 0.031}, "notes_on_the_results": {"warnings": ["The joined cell has rearranged, moving an atom of In in HgIn by 1.9 Å, and another search could end elsewhere.", "Alone, the slab of HgIn has rearranged, moving an atom of In by 1.9 Å, much as in the joined cell. Its bare levels are that slab's, and the work is measured against it.", "In the joined cell, through much of the slab of HgIn, some distances between neighbours have changed by about 0.5 Å beyond any strain, so it may no longer have the structure that is named."]}, "run_times": ["structure search with the learned potential PET-MAD and D3 (142 atoms): 168 s on 16 vCPUs (AMD EPYC).", "r²SCAN+rVV10 potentials and edges of a bulk crystal in our DFT code (3 atoms): 3 s on 16 vCPUs (AMD EPYC).", "HSE06 band edges of a bulk crystal in our DFT code (3 atoms): 5 s on 16 vCPUs (AMD EPYC).", "r²SCAN+rVV10 relaxation of a slab in our DFT code, 3 runs (70 to 142 atoms): 37 to 1,406 s each on 16 vCPUs (Intel Xeon).", "r²SCAN+rVV10 single point of a slab in our DFT code, 3 runs (70 to 142 atoms): 45 to 451 s each on 16 vCPUs (AMD EPYC, Intel Xeon)."]}